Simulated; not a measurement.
{"series": "Adsorption of trimethylsilyl compounds, Me3SiX, on bare CoSi₂(111), ending in a Si–Co–Si trilayer", "what_changes": "the group X", "about": "These values are gathered from the members' own records, and the series may have further members that aren't given here. A pair of members is compared in the methods that have both. The methods disagree on it if two put it in opposite orders, each by more than any stated margin, and it's otherwise too close to tell if one is within that margin. Signs are counted likewise. A percentage is null where the mean size is within the margin. Agreement between methods doesn't show that they're right.", "quantities": [{"quantity": "adsorption energy, in eV", "methods_and_checks": ["Plane-wave PAW DFT, with one adsorbate in a periodic slab's cell. A learned potential proposed the poses, r²SCAN+rVV10 relaxed the best, and the other functionals took its lowest structure, which they relaxed again on metals and left as it was elsewhere, so another form may be lower in them. Each value is for the lowest structure found in which the adsorbate stays whole, counted from the clean slab and the free adsorbate, and is negative for binding. A member that reacted in every start, or in effect in its lowest structure, is missing. Reactions weren't searched for and no barrier was calculated, so a member with no remark on a lower product may be only metastable too. Members can also differ in their cell, as each one's coverage shows, and unlike surfaces in their slab's thickness and in how fully they're ended."], "members": [{"member": "SiHMe3", "note": "0.9 per nm²; H partly bonded to the surface's Si at 1.72 Å; the search also met a lower product of a reaction, at -1.61 eV in r²SCAN+rVV10; its class is unchecked against measurements", "r²SCAN+rVV10": -0.53, "rev-vdW-DF2": -0.43, "vdW-DF2": -0.33}, {"member": "SiMe4", "note": "0.9 per nm²; no bond to the surface; its class is unchecked against measurements", "r²SCAN+rVV10": -0.38, "rev-vdW-DF2": -0.37, "vdW-DF2": -0.36}, {"member": "SiMe3F", "note": "0.9 per nm²; no bond to the surface; its class is unchecked against measurements", "r²SCAN+rVV10": -0.37, "rev-vdW-DF2": -0.34, "vdW-DF2": -0.34}, {"member": "SiMe3Cl", "note": "0.9 per nm²; no bond to the surface; its class is unchecked against measurements", "r²SCAN+rVV10": -0.42, "rev-vdW-DF2": -0.4, "vdW-DF2": -0.39}, {"member": "SiMe3(OH)", "note": "0.9 per nm²; O bonded to the surface's Si at 1.87 Å; its class is unchecked against measurements", "r²SCAN+rVV10": -0.95, "rev-vdW-DF2": -0.78, "vdW-DF2": -0.4}, {"member": "SiMe3(OMe)", "note": "0.9 per nm²; O bonded to the surface's Si at 1.95 Å; its class is unchecked against measurements", "r²SCAN+rVV10": -0.73, "rev-vdW-DF2": -0.6, "vdW-DF2": -0.46}, {"member": "SiMe3(NMe2)", "note": "0.9 per nm²; N bonded to the surface's Si at 2.07 Å; its class is unchecked against measurements", "r²SCAN+rVV10": -1.11, "rev-vdW-DF2": -0.96, "vdW-DF2": -0.62}, {"member": "SiMe3(NHSiMe3)", "note": "0.9 per nm²; no bond to the surface; its class is unchecked against measurements", "r²SCAN+rVV10": -0.62, "rev-vdW-DF2": -0.6, "vdW-DF2": -0.57}], "agreement": {"margin": 0.05, "all methods": {"on_each_member's_sign": {"agree": 8, "disagree": 0}, "on_each_pair's_order": {"agree": 16, "disagree": 4, "too_close_to_tell": 8}}, "rev-vdW-DF2 against r²SCAN+rVV10": {"on_each_member's_sign": {"agree": 8, "disagree": 0}, "on_each_pair's_order": {"agree": 23, "disagree": 0, "too_close_to_tell": 5}, "mean_difference": 0.0788, "mean_absolute_difference_as_percent_of_the_mean_size": 12.3, "mean_absolute_difference_in_changes_between_members_as_percent_of_their_mean_size": 24.0}, "vdW-DF2 against r²SCAN+rVV10": {"on_each_member's_sign": {"agree": 8, "disagree": 0}, "on_each_pair's_order": {"agree": 16, "disagree": 4, "too_close_to_tell": 8}, "mean_difference": 0.205, "mean_absolute_difference_as_percent_of_the_mean_size": 32.1, "mean_absolute_difference_in_changes_between_members_as_percent_of_their_mean_size": 76.0}}}]}